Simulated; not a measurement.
{"material": "P4₂/mnm MoO₂(100) on R-3c TeO₃(01-12)", "family": "metals on semiconductors and insulators", "design": {"substrate": "TeO3", "film": "MoO2 P4_2/mnm", "fit": 1}, "method": "One abrupt interface between two stoichiometric slabs in vacuum, at 0 K, with the film strained to the substrate. Indices are on the axes of each space group's standard setting. Each crystal was relaxed beforehand in r²SCAN+rVV10 in VASP. The learned potential PET-MAD ranked its faces and endings, and with D3 chose the arrangement, and but for magnetic metals and some other magnets set the film's thinning and inner displacements and each slab's far face, which DFT holds as they are. r²SCAN+rVV10 in our DFT code (PAW, 480 eV, dipole correction) relaxed up to 6 Å on each side of the interface, and the same atoms of each slab alone, for up to three pairs of endings. The values are those of the pair with the highest work of separation less the cost of its two cuts, which is the potential's less what the bare slabs gain in DFT. Band edges are those of the unstrained bulk crystals in HSE06, plus any spin–orbit shift from r²SCAN in VASP, lined up by the atoms' potentials in each slab's middle, and followed to the interface along any field there.", "check_against_measurements": {"summary": "The barriers were compared with published measurements on 249 pairs, whatever face was measured and with a pair's two barriers related by its measured gap, and were 0.45 eV off for electrons and 0.53 for holes (root mean square), with the largest misses on wide gaps. Their differences between two substrates under one metal beat predicting none, though for electrons only narrowly without the gaps of over 5 eV, but those between two metals on one substrate didn't: they were 0.44 eV off against 0.38, though 70% of those measured at 0.2 eV or more had the right sign. The works were compared with those of 62 pairs, mostly from liquid drops on ceramics or glass and then raised by 28% (the median by which the solid metals' calculated surface energies exceed their liquids' measured surface tensions), and were 0.76 J/m² too high on average, most of all on nitrides, SiC and diamond, and their differences were worse than predicting none (1.04 against 0.54 J/m²). The dipole is unchecked. Where two metals' barriers were calculated to differ by 0.65 eV or more, the measured difference was typically a third of that, so a ranking of metals is the calculation's, and may not hold in real contacts. The 25 electron barriers that were calculated at 0.6 eV or less, with 1.5 eV or more for holes, were 0.5 eV too low on average. About a fifth of the library was added after this comparison: most of its magnets, ordered alloys and semimetals, every crystal of over 24 atoms, and those with Pr, Nd or a noble gas. Eleven electron barriers with those metals, seven of them Cr's, were then 0.77 eV off, or 0.43 without Cr on BN, which was 2.2 eV too low. Three more were stopped unfinished.", "properties": {"electron barrier": {"bar": "missed, with an error in a change of substrate of 0.63 eV, against a bar of 0.40 and 1.31 for predicting no change", "least_change_taken_as_resolved": "0.65 eV"}, "hole barrier": {"bar": "missed, with an error in a change of substrate of 0.80 eV, against a bar of 0.40 and 1.71 for predicting no change", "least_change_taken_as_resolved": "0.8 eV"}}, "failed": {"a barrier's change between two metals on one substrate": "an error of 0.44 eV, against a bar of 0.40 and 0.38 for predicting no change", "work of separation": "an error in a change of 1.04 J/m², against a bar of 0.45 and 0.54 for predicting no change"}}, "known_limit": "Against measurements of liquid metals on crystals with a gap, this method's works of separation did worse than predicting no change. They are those of ideal, clean faces, and can be many times the measured ones, above all on diamond, SiC and nitrides. Our DFT code often warns that a k-mesh, which is shifted off Γ, lacks the crystal's symmetry. For 107 bulk crystals with that warning, the HSE06 gaps were within 0.1 eV of VASP's. Its effect on the slabs is untested.", "warnings": ["MoO₂ is taken to have no magnetic order, and so has no spin here, whether or not r²SCAN would give it a moment.", "Nothing tests how far the two crystals would react in time, or whether this interface could be grown. Other faces, endings or oxygen contents can give very different values."], "caution": "Some of these results are doubtful; see the notes after them.", "substrate": {"formula": "TeO3", "space_group": "R-3c", "lattice_lengths_A": [4.883, 4.883, 13.041], "face": "(01-12)", "cells_in_the_ending": 1, "outer_planes_before_relaxing": "O, O₂ at 1.3 Å, Te₂ at 1.8 Å, O₂ at 2.3 Å (the cut goes through a plane of O₂, and leaves it partly filled, with O)", "on_the_relaxed_bare_face": "each element's outermost atom lies at a depth of 0.0 Å for O and 1.7 Å for Te", "hse06_gap_eV": 3.15, "r2scan_rvv10_gap_without_spin_orbit_coupling_eV": 2.13, "spin_orbit_coupling_included": true, "bare_ionisation_energy_eV": 11.16, "bare_electron_affinity_eV": 8.01}, "film": {"formula": "MoO2", "space_group": "P4_2/mnm", "lattice_lengths_A": [4.912, 4.912, 2.706], "face": "(100)", "cells_in_the_ending": 1, "outer_planes_before_relaxing": "O, Mo at 1.1 Å, O at 2.1 Å, O at 2.5 Å", "on_the_relaxed_bare_face": "each element's outermost atom lies at a depth of 0.0 Å for O and 1.3 Å for Mo", "note": "The lattice lengths are the unstrained crystal's, and the bare levels the strained film's.", "bare_work_function_eV": 6.35}, "fit": "2 cells of MoO₂(100) on 1 of TeO₃(01-12), with [010] along [2-1-10], in 25.3 Å² and 78 atoms; the film is strained by −0.6% and −4.2% in the plane and +2.1% along its normal", "values": {"electron_barrier_eV": 1.05, "hole_barrier_eV": 2.09, "work_of_separation_J_per_m2": 2.44, "shortest_distance_across_A": 1.68, "interface_dipole_eV": -2.71}, "standard_errors": {"electron_barrier_eV": 0.06, "hole_barrier_eV": 0.06, "interface_dipole_eV": 0.06}, "definitions": {"electron_barrier_eV": "The substrate's conduction edge less the Fermi level.", "hole_barrier_eV": "The Fermi level less the substrate's valence edge.", "work_of_separation_J_per_m2": "The energy to part the interface into two relaxed slabs, with the film still strained.", "shortest_distance_across_A": "The shortest distance between an atom of the substrate and one of the film.", "interface_dipole_eV": "How far joining raises the film's levels against the substrate's, from where a common vacuum level puts them.", "standard_errors": "Rough allowances for tied endings, a field in a slab, charge in r²SCAN's bands or a semimetal's gap on the k-mesh. They aren't statistical, and leave out the method's own error."}, "search": ["the learned potential PET-MAD, with D3's dispersion, relaxed 32 placings, and has a work of separation of 2.11 J/m² for this one", "TeO₃ ends, before relaxing and in one cell of its face, in O, O₂ at 1.3 Å, Te₂ at 1.8 Å, O₂ at 2.3 Å (the cut goes through a plane of O₂, and leaves it partly filled, with O)", "MoO₂ ends, before relaxing and in one cell of its face, in O, Mo at 1.1 Å, O at 2.1 Å, O at 2.5 Å"], "other_endings": [], "bonding": "shortest distance across 1.68 Å (Mo–O, the film's atom first); contacts within 1.17 times their covalent radii and 0.7 Å of both atoms' shortest: Mo–O 4.0 per nm² at 1.68 Å", "structure": {"cell_A": [[4.883, 0.0, 0.0], [0.0, 5.181, 0.0], [0.0, 0.0, 50.4]], "symbols": "O O O Te Te O O O O O O Te Te O O O O O O Te Te O O O O O O Te Te O O O O O O Te Te O O O O O O Te Te O O O O Mo O O Mo O O Mo O O Mo O O Mo O O Mo O O Mo O O Mo O O Mo O O Mo O", "substrate_atoms": 48, "positions_from_the_learned_potential_A": [[1.81, 4.13, 7.61], [4.14, 5.04, 8.88], [3.47, 2.42, 8.78], [2.45, 4.05, 9.28], [4.87, 1.45, 9.63], [0.91, 3.06, 10.01], [1.65, 0.57, 9.92], [4.09, 1.29, 11.32], [3.14, 3.9, 11.15], [1.57, 2.1, 12.49], [0.86, 4.71, 12.47], [0.0, 1.15, 13.06], [2.44, 3.75, 12.98], [3.32, 0.19, 13.54], [4.01, 2.78, 13.54], [1.76, 3.6, 14.81], [0.69, 1.01, 14.81], [4.01, 4.43, 16.09], [3.32, 1.84, 16.09], [2.44, 3.46, 16.59], [0.0, 0.87, 16.59], [0.88, 2.49, 17.09], [1.56, 5.08, 17.09], [4.2, 0.72, 18.36], [3.13, 3.31, 18.36], [1.56, 1.55, 19.64], [0.88, 4.14, 19.64], [0.0, 0.58, 20.14], [2.44, 3.17, 20.14], [3.32, 4.79, 20.63], [4.01, 2.2, 20.63], [1.76, 3.02, 21.91], [0.69, 0.43, 21.91], [4.01, 3.85, 23.19], [3.32, 1.26, 23.19], [2.44, 2.88, 23.73], [0.01, 0.3, 23.66], [0.86, 1.92, 24.25], [1.56, 4.51, 24.24], [4.09, 0.18, 25.42], [3.15, 2.74, 25.57], [1.69, 0.8, 26.74], [0.84, 3.51, 26.76], [0.03, 5.17, 27.09], [2.49, 2.56, 27.39], [3.49, 4.23, 27.91], [4.24, 1.55, 27.91], [0.62, 4.71, 29.76], [3.89, 0.41, 42.79], [3.69, 4.29, 41.41], [2.49, 0.41, 40.55], [0.13, 4.29, 40.13], [1.21, 0.4, 38.95], [2.32, 4.29, 37.91], [4.76, 0.4, 37.59], [3.68, 4.29, 36.47], [2.53, 0.4, 35.45], [0.07, 4.28, 35.03], [1.27, 0.28, 34.02], [2.39, 4.31, 32.94], [0.03, 0.49, 32.46], [4.32, 4.53, 30.94], [2.89, 0.52, 30.39], [3.89, 3.0, 42.79], [3.69, 1.7, 41.41], [2.49, 3.0, 40.55], [0.13, 1.7, 40.13], [1.21, 2.99, 38.95], [2.32, 1.7, 37.91], [4.76, 3.0, 37.59], [3.68, 1.7, 36.47], [2.52, 3.01, 35.42], [0.12, 1.72, 34.95], [1.25, 3.12, 33.96], [2.39, 1.69, 33.02], [0.04, 3.06, 32.22], [3.56, 1.69, 31.66], [3.21, 3.03, 30.43]], "relaxed_positions_A": [[1.81, 4.13, 7.61], [4.14, 5.04, 8.88], [3.47, 2.42, 8.78], [2.45, 4.05, 9.28], [4.87, 1.45, 9.63], [0.91, 3.06, 10.01], [1.65, 0.57, 9.92], [4.09, 1.29, 11.32], [3.14, 3.9, 11.15], [1.57, 2.1, 12.49], [0.86, 4.71, 12.47], [0.0, 1.15, 13.06], [2.44, 3.75, 12.98], [3.32, 0.19, 13.54], [4.01, 2.78, 13.54], [1.76, 3.6, 14.81], [0.69, 1.01, 14.81], [4.01, 4.43, 16.09], [3.32, 1.84, 16.09], [2.44, 3.46, 16.59], [0.0, 0.87, 16.59], [0.88, 2.49, 17.09], [1.56, 5.08, 17.09], [4.2, 0.72, 18.36], [3.13, 3.31, 18.36], [1.56, 1.55, 19.64], [0.88, 4.14, 19.64], [0.0, 0.58, 20.14], [2.44, 3.17, 20.14], [3.32, 4.79, 20.63], [4.01, 2.2, 20.63], [1.76, 3.02, 21.91], [0.69, 0.43, 21.91], [4.01, 3.85, 23.19], [3.32, 1.26, 23.19], [2.45, 2.88, 23.74], [0.0, 0.29, 23.66], [0.87, 1.9, 24.21], [1.56, 4.51, 24.2], [4.12, 0.17, 25.4], [3.13, 2.74, 25.55], [1.7, 0.8, 26.72], [0.87, 3.53, 26.69], [0.05, 5.17, 27.07], [2.47, 2.55, 27.4], [3.52, 4.22, 27.87], [4.25, 1.54, 27.86], [0.81, 4.82, 29.55], [4.24, 0.48, 42.73], [4.04, 4.37, 41.35], [2.84, 0.48, 40.48], [0.49, 4.36, 40.07], [1.57, 0.48, 38.88], [2.68, 4.36, 37.85], [5.11, 0.48, 37.53], [4.03, 4.37, 36.41], [2.87, 0.47, 35.42], [0.41, 4.37, 34.98], [1.65, 0.36, 33.96], [2.81, 4.37, 32.95], [0.41, 0.57, 32.38], [4.69, 4.59, 30.89], [3.04, 0.43, 30.59], [4.24, 3.07, 42.73], [4.04, 1.78, 41.35], [2.84, 3.07, 40.48], [0.49, 1.77, 40.07], [1.57, 3.07, 38.88], [2.68, 1.77, 37.85], [5.11, 3.07, 37.53], [4.03, 1.77, 36.41], [2.87, 3.08, 35.39], [0.47, 1.78, 34.91], [1.59, 3.21, 33.88], [2.76, 1.77, 33.0], [0.42, 3.17, 32.2], [3.93, 1.71, 31.58], [3.63, 3.03, 30.38]], "largest_force_eV_per_A": 0.113}, "notes_on_the_results": {"warnings": ["The slab of TeO₃ carries a field, by which its levels are put 0.38 eV higher at the interface than in its middle. The values are less sure for that.", "Alone, the slab of TeO₃ has states deep in its gap, as a face that isn't fully reconstructed does. Its bare levels, the dipole and the work may therefore be far from a real surface's, and so may the line-up where the crystals hardly bond.", "The crystals have begun to react or mix, and the values include that. These atoms have lost at least half of their shortest bonds to their own crystal, and are bonded to the other: 1 O of TeO₃ (from Te to Mo)."]}, "run_times": ["structure search with the learned potential PET-MAD and D3 (78 atoms): 255 s on 16 vCPUs (AMD EPYC).", "r²SCAN+rVV10 potentials and edges of a bulk crystal in our DFT code (8 atoms): 7 s on 16 vCPUs (Intel Xeon).", "HSE06 band edges of a bulk crystal in our DFT code (8 atoms): 11 s on 16 vCPUs (AMD EPYC).", "r²SCAN+rVV10 relaxation of a slab in our DFT code, 3 runs (30 to 78 atoms): 84 to 1,209 s each on 16 vCPUs (Intel Xeon).", "r²SCAN+rVV10 single point of a slab in our DFT code, 3 runs (30 to 78 atoms): 42 to 314 s each on 16 vCPUs (AMD EPYC, Intel Xeon)."]}